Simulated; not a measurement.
{"series": "Adsorption of the compounds MCl3 on amorphous InGaZnO₄ with 6.9 OH per nm²", "what_changes": "the central atom M", "about": "These values are gathered from the members' own records, and the series may have further members that aren't given here. A pair of members is compared in the methods that have both. The methods disagree on it if two put it in opposite orders, each by more than any stated margin, and it's otherwise too close to tell if one is within that margin. Signs are counted likewise. A percentage is null where the mean size is within the margin. Agreement between methods doesn't show that they're right.", "quantities": [{"quantity": "adsorption energy, in eV", "methods_and_checks": ["Plane-wave PAW DFT, with one adsorbate in a periodic slab's cell. A learned potential proposed the poses, r²SCAN+rVV10 relaxed the best, and the other functionals took its lowest structure, which they relaxed again on metals and left as it was elsewhere, so another form may be lower in them. Each value is for the lowest structure found in which the adsorbate stays whole, counted from the clean slab and the free adsorbate, and is negative for binding. A member that reacted in every start, or in effect in its lowest structure, is missing. Reactions weren't searched for and no barrier was calculated, so a member with no remark on a lower product may be only metastable too. Members can also differ in their cell, as each one's coverage shows, and unlike surfaces in their slab's thickness and in how fully they're ended."], "members": [{"member": "BCl3", "note": "0.9 per nm²; B bonded to the surface's O at 1.37 Å, hydrogen-bonded, with 3 Zn–O and 1 O–H bonds of the slab opened, reaching below the outermost atoms; counted from a metastable form of the clean slab; its class is unchecked against measurements", "r²SCAN+rVV10": -2.42, "rev-vdW-DF2": -2.04, "RPBE-D3": -1.89, "HSE06-D3": -2.47, "ωB97M-V": -2.45}, {"member": "AlCl3", "note": "0.9 per nm²; Al bonded to the surface's O at 1.74 Å, hydrogen-bonded, with 1 Ga–O bond of the slab opened; counted from a metastable form of the clean slab; counted from the monomer, though its vapour can be largely dimers; its class is unchecked against measurements", "r²SCAN+rVV10": -2.96, "rev-vdW-DF2": -2.52, "RPBE-D3": -2.3, "HSE06-D3": -2.92, "ωB97M-V": -2.97}, {"member": "GaCl3", "note": "0.9 per nm²; Ga bonded to the surface's O at 1.89 Å, hydrogen-bonded; counted from a metastable form of the clean slab; counted from the monomer, though its vapour can be largely dimers; the search also met a lower product of a reaction, at -2.64 eV in r²SCAN+rVV10; its class is unchecked against measurements", "r²SCAN+rVV10": -2.22, "rev-vdW-DF2": -1.87, "RPBE-D3": -1.69, "HSE06-D3": -2.27, "ωB97M-V": -2.18}, {"member": "InCl3", "note": "0.9 per nm²; In bonded to the surface's O at 2.07 Å, hydrogen-bonded, with 1 In–Cl bond much stretched, with 1 In–O and 1 Zn–O bonds of the slab opened; counted from a metastable form of the clean slab; counted from the monomer, though its vapour can be largely dimers; its class is unchecked against measurements; its own record has a doubt", "r²SCAN+rVV10": -2.97, "rev-vdW-DF2": -2.42, "RPBE-D3": -2.19, "HSE06-D3": -2.95, "ωB97M-V": -2.87}], "agreement": {"margin": 0.05, "all methods": {"on_each_member's_sign": {"agree": 4, "disagree": 0}, "on_each_pair's_order": {"agree": 5, "disagree": 0, "too_close_to_tell": 1}}, "rev-vdW-DF2 against r²SCAN+rVV10": {"on_each_member's_sign": {"agree": 4, "disagree": 0}, "on_each_pair's_order": {"agree": 5, "disagree": 0, "too_close_to_tell": 1}, "mean_difference": 0.43, "mean_absolute_difference_as_percent_of_the_mean_size": 16.3, "mean_absolute_difference_in_changes_between_members_as_percent_of_their_mean_size": 23.7}, "RPBE-D3 against r²SCAN+rVV10": {"on_each_member's_sign": {"agree": 4, "disagree": 0}, "on_each_pair's_order": {"agree": 5, "disagree": 0, "too_close_to_tell": 1}, "mean_difference": 0.625, "mean_absolute_difference_as_percent_of_the_mean_size": 23.7, "mean_absolute_difference_in_changes_between_members_as_percent_of_their_mean_size": 31.5}, "HSE06-D3 against r²SCAN+rVV10": {"on_each_member's_sign": {"agree": 4, "disagree": 0}, "on_each_pair's_order": {"agree": 5, "disagree": 0, "too_close_to_tell": 1}, "mean_difference": -0.01, "mean_absolute_difference_as_percent_of_the_mean_size": 1.5, "mean_absolute_difference_in_changes_between_members_as_percent_of_their_mean_size": 12.2}, "ωB97M-V against r²SCAN+rVV10": {"on_each_member's_sign": {"agree": 4, "disagree": 0}, "on_each_pair's_order": {"agree": 5, "disagree": 0, "too_close_to_tell": 1}, "mean_difference": 0.025, "mean_absolute_difference_as_percent_of_the_mean_size": 1.7, "mean_absolute_difference_in_changes_between_members_as_percent_of_their_mean_size": 15.8}}}]}